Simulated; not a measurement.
{"property": "how strain changes a point defect's energies", "host": "rock-salt MgO", "formula": "MgO", "defect": "Ga on a site of Mg paired with Li on a site of Mg", "symbol": "Ga_Mg–Li_Mg", "method": "Plane-wave PAW DFT, in a supercell of 160 sites with one k-point away from Γ, Gaussian smearing of 0.01 eV and no symmetry, at 0 K and without vibrations, dispersion or spin–orbit coupling. Each charge starts from its own lowest site, structure and spin, which a search of many sites, rebonded shapes and random moves had found in r²SCAN and HSE06, without strain and with an older build. HSE06 relaxed the atoms to 0.005 eV/Å without strain, and to 0.01 at each strain of the series. DD-r²SCAN, r²SCAN and HSEsol each moved the atoms again, without strain. Each method has its own lattice and elastic constants, and its cutoff's middle is 510 eV in HSE06, 570 eV in DD-r²SCAN, 570 eV in r²SCAN and 570 eV in HSEsol. DD-r²SCAN is a dielectric-dependent global hybrid on r²SCAN, whose 33.3% of exact exchange is the inverse of r²SCAN's optical permittivity. G₀W₀ gives only the slope of the host's gap, on r²SCAN's orbitals and lattice and among 6×6×6 k-points. Each relaxed cell was searched for lower electronic states, with an open shell's net spin held. A strained one starts from the unstrained structure and magnetic order, so another form may come lower under strain. Dipoles come from the stress less the perfect supercell's, averaged over the defect's own symmetry. Charged formation energies have Kumagai and Oba's correction, with r²SCAN's static permittivity and its slope in the strain. Their dipoles take the band edge's own slope, in place of the program's estimated offset.", "known_error": "Against measurements, and as a share of their mean size, HSE06 missed the volumes of 12 dopants in Si, Ge, GaAs and diamond by 20% on average, the pressure shifts of 16 levels in Si, Ge, GaAs and InP by 19%, and the traceless dipoles of 6 defects in Si and diamond by 26%, with every clear sign right. Most of those levels' shifts are largely the band's own. No other host was checked, and so no oxide or nitride.", "definitions": "Strain and stress are positive in tension. The conventional cell's a lies along x and its b in the plane of x and y, and tensors are listed as xx, yy, zz, yz, xz and xy. The elastic dipole is minus the formation energy's slope in the strain, with the atoms' chemical potentials fixed. The relaxation volume is that energy's slope in the pressure, where 1 Å³ is 6.24 meV/GPa. It's the crystal's change of volume at a fixed number of sites. An atom's listed neighbours are only its nearest, and may leave out bonds that are over about a tenth longer. A charged defect's values depend on where its electrons go, and have the Fermi level tied to the valence band's top unless they name the conduction band. Where a strain splits either edge, dipoles and slopes take its mean, while the series takes the highest valence state and the lowest conduction one. Under biaxial strain the crystal is a film on the named plane with a free face, and under uniaxial stress a bar along the named direction with free sides, both by linear elasticity. Slopes are for the printed orientation under each equivalent plane or direction. The series takes at each sign the one that lowers the energy most, as if the defect could turn. Each charge is oriented and turned by itself, so the difference of two charges' printed slopes needn't be a level's.", "notes": ["At the charge -2: In the search this pair lay above its separated parts at every Fermi level, so it isn't bound, and would last only while they can't move.", "All the methods share a supercell and k-point that needn't have the host's symmetry. Where an unpaired electron has nearly equal orbitals to choose from, that can pick one or turn the dipole.", "r²SCAN has no value for the charge +1, since its spin was shared out differently."], "host_crystal": {"space_group": "Fm-3m", "a_b_c_Å": {"HSE06": [4.202, 4.202, 4.202], "DD-r²SCAN": [4.166, 4.166, 4.166], "r²SCAN": [4.204, 4.204, 4.204], "HSEsol": [4.175, 4.175, 4.175]}, "volume_per_atom_Å3": {"HSE06": 9.27, "DD-r²SCAN": 9.04, "r²SCAN": 9.29, "HSEsol": 9.1}, "bulk_modulus_GPa": {"HSE06": 167, "DD-r²SCAN": 181, "r²SCAN": 167, "HSEsol": 173}, "elastic_constants_in_HSE06_GPa": {"C11": 306, "C12": 97, "C44": 155}, "band_gap_eV": {"HSE06": 6.55, "DD-r²SCAN": 8.94, "r²SCAN": 5.69, "HSEsol": 6.69}, "gap_under_pressure_meV_per_GPa": {"HSE06": 64.5, "DD-r²SCAN": 64.7, "r²SCAN": 61.2, "HSEsol": 63.3, "G₀W₀": 73.0}, "dipole_to_add_per_unit_charge_for_the_conduction_band_in_HSE06_eV": [10.8, 10.8, 10.8, 0.0, 0.0, 0.0]}, "states": [{"charge": 1, "net_spin_μB": 1, "structure_in_HSE06": {"point_group_within_0.04_Å": "m", "in_words": "One Ga has 6 O at 1.99 to 2.06 Å, and lies on a site of Mg, which in the perfect crystal has 6 neighbours at a mean 2.10 Å. One Li has 6 O at 1.95 to 2.31 Å and 2 Mg at 2.79 Å, and lies 0.20 Å from a site of Mg, which in the perfect crystal has 6 neighbours at a mean 2.10 Å. The largest moments, in μB, are 0.65 on O.", "nearest_atoms_Å": ["Li 1.05 1.05 0.10", "Ga -1.05 -1.05 -0.10", "O 1.01 1.02 2.05", "O -1.11 0.94 -0.11", "O 0.94 -1.12 -0.11", "O -1.08 -1.08 1.93", "O -1.07 -1.07 -2.13", "O -3.11 -1.08 -0.10", "O -1.08 -3.11 -0.10", "O 1.01 3.14 -0.12", "O 3.14 1.01 -0.12", "O 1.02 1.02 -2.21", "Mg 1.02 3.10 1.99", "Mg 3.10 1.02 1.98"]}, "Bader_charges_and_volumes_in_HSE06": "Ga +1.97 e and 7.0 Å³; Li +0.89 e and 2.9 Å³; the perfect host's Mg +1.74 e and 4.5 Å³; the perfect host's O -1.74 e and 14.1 Å³", "elastic_dipole_eV": {"HSE06": [-1.0, -1.0, 0.2, -0.5, -0.5, 0.2], "DD-r²SCAN": [-0.9, -0.9, 0.6, -0.1, -0.1, 0.2], "HSEsol": [-1.4, -1.4, -0.3, -0.8, -0.8, 0.1]}, "relaxation_volume_Å3": {"HSE06": -0.6, "DD-r²SCAN": -0.3, "HSEsol": -0.9}, "relaxation_volume_with_the_Fermi_level_at_the_conduction_band_Å3": {"HSE06": 9.7, "DD-r²SCAN": 10.0, "HSEsol": 9.2}, "slopes_of_the_formation_energy": {"meV_per_%_of_biaxial_strain": {"(0 0 1)": {"HSE06": 22, "DD-r²SCAN": 21, "HSEsol": 26}, "(0 1 0), (1 0 0)": {"HSE06": 2, "DD-r²SCAN": -3, "HSEsol": 8}}, "meV_per_%_of_strain_under_uniaxial_stress": {"[1 1 0]": {"HSE06": 9, "DD-r²SCAN": 8, "HSEsol": 10}, "[1 -1 0]": {"HSE06": 12, "DD-r²SCAN": 12, "HSEsol": 13}, "[1 0 -1], [0 1 -1]": {"HSE06": -5, "DD-r²SCAN": -3, "HSEsol": -4}, "[0 1 1], [1 0 1]": {"HSE06": 6, "DD-r²SCAN": 0, "HSEsol": 12}}}}, {"charge": 0, "net_spin_μB": 0, "structure_in_HSE06": {"point_group_within_0.1_Å": "mm2", "in_words": "One Ga has 6 O at 1.98 to 2.07 Å, and lies on a site of Mg, which in the perfect crystal has 6 neighbours at a mean 2.10 Å. One Li has 6 O at 2.11 to 2.19 Å and 7 Mg at 2.88 to 2.94 Å, and lies on a site of Mg, which in the perfect crystal has 6 neighbours at a mean 2.10 Å.", "nearest_atoms_Å": ["Li 1.05 1.05 0.00", "Ga -1.05 -1.05 0.00", "O 0.93 -1.14 0.00", "O -1.14 0.93 0.00", "O -1.09 -1.09 -2.03", "O -1.09 -1.09 2.03", "O -3.12 -1.09 0.00", "O -1.09 -3.12 0.00", "O 3.16 1.01 0.00", "O 1.01 3.16 0.00", "O 1.01 1.01 2.15", "O 1.01 1.01 -2.15", "Mg 3.08 3.08 0.00", "Mg 1.02 3.08 2.07", "Mg 3.08 1.02 -2.07", "Mg 1.02 3.08 -2.07", "Mg 3.08 1.02 2.07", "Mg -1.05 3.10 0.00", "Mg 3.10 -1.05 0.00"]}, "Bader_charges_and_volumes_in_HSE06": "Ga +1.97 e and 7.0 Å³; Li +0.89 e and 2.9 Å³", "elastic_dipole_eV": {"HSE06": [-2.3, -2.3, -1.8, 0.0, 0.0, 0.4], "DD-r²SCAN": [-2.6, -2.6, -2.1, 0.0, 0.0, 0.4], "r²SCAN": [-2.3, -2.3, -1.8, 0.0, 0.0, 0.4], "HSEsol": [-2.5, -2.5, -2.0, 0.0, 0.0, 0.3]}, "relaxation_volume_Å3": {"HSE06": -2.0, "DD-r²SCAN": -2.1, "r²SCAN": -2.0, "HSEsol": -2.2}, "slopes_of_the_formation_energy": {"meV_per_%_of_biaxial_strain": {"(0 0 1)": {"HSE06": 34, "DD-r²SCAN": 39, "r²SCAN": 35, "HSEsol": 38}, "(0 1 0), (1 0 0)": {"HSE06": 26, "DD-r²SCAN": 31, "r²SCAN": 27, "HSEsol": 30}}, "meV_per_%_of_strain_under_uniaxial_stress": {"[1 1 0], [1 0 -1], [0 1 1], [1 0 1], [0 1 -1]": {"HSE06": 12, "DD-r²SCAN": 15, "r²SCAN": 13, "HSEsol": 14}, "[1 -1 0]": {"HSE06": 20, "DD-r²SCAN": 22, "r²SCAN": 20, "HSEsol": 21}}}}, {"charge": -2, "net_spin_μB": 0, "structure_in_HSE06": {"point_group_within_0.1_Å": "mm2", "in_words": "One Ga has 6 O at 2.20 to 2.43 Å, and lies on a site of Mg, which in the perfect crystal has 6 neighbours at a mean 2.10 Å. One Li has 6 O at 2.15 to 2.19 Å and 9 Mg at 2.91 to 2.95 Å, and lies on a site of Mg, which in the perfect crystal has 6 neighbours at a mean 2.10 Å.", "nearest_atoms_Å": ["Li 1.02 1.02 0.00", "Ga -1.02 -1.02 0.00", "O 1.00 1.00 2.16", "O 1.00 1.00 -2.16", "O 3.17 1.01 0.00", "O 1.01 3.17 0.00", "O 1.18 -1.17 0.00", "O -1.16 1.18 0.00", "O -1.09 -1.09 -2.31", "O -1.09 -1.09 2.31", "O -3.44 -1.09 0.00", "O -1.09 -3.44 0.00", "Mg -1.07 1.00 2.07", "Mg 1.00 -1.07 -2.08", "Mg -1.07 1.00 -2.08", "Mg 1.00 -1.07 2.08", "Mg 1.00 3.07 2.07", "Mg 3.08 3.07 0.00", "Mg 3.07 0.99 -2.06", "Mg 1.00 3.07 -2.07"]}, "Bader_charges_and_volumes_in_HSE06": "Ga +0.76 e and 13.1 Å³; Li +0.89 e and 2.9 Å³", "elastic_dipole_eV": {"HSE06": [17.1, 17.1, 17.2, 0.0, 0.0, -0.8], "DD-r²SCAN": [18.1, 18.1, 18.4, 0.0, 0.0, -0.8], "r²SCAN": [16.5, 16.5, 16.6, 0.0, 0.0, -0.8], "HSEsol": [17.0, 17.0, 17.1, 0.0, 0.0, -0.8]}, "relaxation_volume_Å3": {"HSE06": 16.5, "DD-r²SCAN": 16.1, "r²SCAN": 15.9, "HSEsol": 15.8}, "relaxation_volume_with_the_Fermi_level_at_the_conduction_band_Å3": {"HSE06": -4.2, "DD-r²SCAN": -4.6, "r²SCAN": -3.7, "HSEsol": -4.5}, "slopes_of_the_formation_energy": {"meV_per_%_of_biaxial_strain": {"(0 0 1)": {"HSE06": -232, "DD-r²SCAN": -251, "r²SCAN": -228, "HSEsol": -236}, "(0 1 0), (1 0 0)": {"HSE06": -234, "DD-r²SCAN": -256, "r²SCAN": -230, "HSEsol": -238}}, "meV_per_%_of_strain_under_uniaxial_stress": {"[1 1 0]": {"HSE06": -102, "DD-r²SCAN": -109, "r²SCAN": -100, "HSEsol": -102}, "[1 -1 0]": {"HSE06": -119, "DD-r²SCAN": -126, "r²SCAN": -116, "HSEsol": -118}, "[1 0 -1], [0 1 1], [1 0 1], [0 1 -1]": {"HSE06": -112, "DD-r²SCAN": -120, "r²SCAN": -109, "HSEsol": -111}}}}], "levels": [{"transition": "(+1/0)", "notes": ["In HSEsol it lies outside the gap."], "above_the_valence_band_eV": {"HSE06": 0.04, "DD-r²SCAN": 1.06, "HSEsol": -0.02}, "growth_of_its_distance_from_the_valence_band_meV_per_GPa": {"HSE06": -9, "DD-r²SCAN": -11, "HSEsol": -8}, "growth_of_its_distance_from_the_conduction_band_meV_per_GPa": {"HSE06": 73, "DD-r²SCAN": 76, "HSEsol": 71}}, {"transition": "(0/-2)", "above_the_valence_band_eV": {"HSE06": 6.1, "DD-r²SCAN": 7.68, "r²SCAN": 5.32, "HSEsol": 6.25}, "growth_of_its_distance_from_the_valence_band_meV_per_GPa": {"HSE06": 58, "DD-r²SCAN": 57, "r²SCAN": 56, "HSEsol": 56}, "growth_of_its_distance_from_the_conduction_band_meV_per_GPa": {"HSE06": 7, "DD-r²SCAN": 8, "r²SCAN": 5, "HSEsol": 7}}], "agreement_of_the_methods": "Each of the defect's volumes and slopes has 3 to 4 methods. Of the 23 that aren't close to zero, they differ on the sign of 1 (the biaxial slope for the charge +1 on (0 1 0)), and their range is a median 11% of the largest size. They agree on the order of the charges' volumes.", "series_in_HSE06": {"hydrostatic_pressure": {"volume_change_%": [-1.5, 0.0, 1.5], "pressure_GPa": [2.59, 0.0, -2.42], "band_gap_eV": [6.718, 6.554, 6.395], "charge_+1": {"change_in_formation_energy_meV": [-12, 0, 9], "the_same_at_the_conduction_band_meV": [151, 0, -151], "mean_distance_from_Ga_to_its_6_nearest_O_Å": [2.019, 2.026, 2.033], "mean_distance_from_Li_to_its_5_nearest_O_Å": [2.09, 2.103, 2.117]}, "charge_0": {"change_in_formation_energy_meV": [-33, 0, 30], "mean_distance_from_Ga_to_its_6_nearest_O_Å": [2.021, 2.028, 2.035], "mean_distance_from_Li_to_its_6_nearest_O_Å": [2.139, 2.152, 2.166]}, "charge_-2": {"change_in_formation_energy_meV": [255, 0, -253], "mean_distance_from_Ga_to_its_6_nearest_O_Å": [2.301, 2.314, 2.326], "mean_distance_from_Li_to_its_6_nearest_O_Å": [2.153, 2.168, 2.183]}, "(+1/0)_above_the_valence_band_eV": [0.017, 0.038, 0.059], "(0/-2)_above_the_valence_band_eV": [6.247, 6.103, 5.961]}, "biaxial_strain_on_(0 0 1)_unless_another_is_named": {"strain_%": [-2.0, -1.0, 0.0, 1.0, 2.0], "stress_GPa": [-7.76, -3.63, 0.0, 3.2, 6.02], "volume_change_per_unit_strain": 1.36, "band_gap_eV": [6.792, 6.671, 6.554, 6.392, 6.232], "rise_of_the_valence_top_beyond_its_mean_slope_meV": [51, 29, 0, 15, 28], "charge_+1": {"plane": ["(0 0 1)", "(0 0 1)", null, "(0 1 0)", "(0 1 0)"], "change_in_formation_energy_meV": [-9, 2, 0, 12, 12], "the_same_at_the_conduction_band_meV": [229, 119, 0, -150, -310], "mean_distance_from_Ga_to_its_6_nearest_O_Å": [2.013, 2.02, 2.026, 2.033, 2.039], "mean_distance_from_Li_to_its_5_nearest_O_Å": [2.066, 2.084, 2.103, 2.112, 2.121]}, "charge_0": {"plane": ["(0 0 1)", "(0 0 1)", null, "(0 1 0)", "(0 1 0)"], "change_in_formation_energy_meV": [-91, -40, 0, 21, 31], "mean_distance_from_Ga_to_its_6_nearest_O_Å": [2.015, 2.021, 2.028, 2.035, 2.041], "mean_distance_from_Li_to_its_6_nearest_O_Å": [2.128, 2.14, 2.152, 2.165, 2.178]}, "charge_-2": {"plane": ["(0 0 1)", "(0 0 1)", null, "(0 1 0)", "(0 1 0)"], "change_in_formation_energy_meV": [347, 171, 0, -263, -528], "mean_distance_from_Ga_to_its_6_nearest_O_Å": [2.292, 2.302, 2.314, 2.325, 2.336], "mean_distance_from_Li_to_its_6_nearest_O_Å": [2.14, 2.154, 2.168, 2.181, 2.194]}, "(+1/0)_above_the_valence_band_eV": [-0.045, -0.005, 0.038, 0.046, 0.056], "notes": ["At -2% and -1%, (+1/0) lies in the valence band, so the charge +1 isn't stable in the gap there, though the supercell holds it."], "(0/-2)_above_the_valence_band_eV": [6.322, 6.208, 6.103, 5.961, 5.824]}, "uniaxial_stress_along_[1 1 0]_unless_another_is_named": {"strain_%": [-1.0, 0.0, 1.0], "stress_GPa": [-3.36, 0.0, 3.15], "volume_change_per_unit_strain": 0.65, "band_gap_eV": [6.59, 6.554, 6.438], "rise_of_the_valence_top_beyond_its_mean_slope_meV": [33, 0, 45], "charge_+1": {"direction": ["[1 -1 0]", null, "[1 0 -1]"], "change_in_formation_energy_meV": [19, 0, 35], "the_same_at_the_conduction_band_meV": [54, 0, -82], "mean_distance_from_Ga_to_its_6_nearest_O_Å": [2.023, 2.026, 2.03], "mean_distance_from_Li_to_its_5_nearest_O_Å": [2.095, 2.103, 2.108]}, "charge_0": {"direction": ["[1 -1 0]", null, "[1 1 0]"], "change_in_formation_energy_meV": [-22, 0, 10], "mean_distance_from_Ga_to_its_6_nearest_O_Å": [2.025, 2.028, 2.031], "mean_distance_from_Li_to_its_6_nearest_O_Å": [2.147, 2.152, 2.159]}, "charge_-2": {"direction": ["[1 1 0]", null, "[1 -1 0]"], "change_in_formation_energy_meV": [33, 0, -213], "mean_distance_from_Ga_to_its_6_nearest_O_Å": [2.309, 2.314, 2.319], "mean_distance_from_Li_to_its_6_nearest_O_Å": [2.164, 2.168, 2.177]}, "(+1/0)_above_the_valence_band_eV": [-0.003, 0.038, 0.014], "notes": ["At -1%, (+1/0) lies in the valence band, so the charge +1 isn't stable in the gap there, though the supercell holds it."], "(0/-2)_above_the_valence_band_eV": [6.13, 6.103, 5.991]}}, "run_times": ["HSE06 relaxation and search for lower states of the perfect supercell, in the DFT code (160 atoms): 27 s on one H100.", "HSE06 relaxation and search for lower states, in the DFT code, 3 runs (160 atoms): 28 to 45 s each on one H100.", "HSE06 relaxations and searches for lower states under strain of the perfect supercell, in the DFT code (160 atoms): 40 s on one H100.", "HSE06 relaxations and searches for lower states under strain of the perfect supercell, in the DFT code, 5 runs (160 atoms): 38 to 82 s each on one H200.", "HSE06 relaxations and searches for lower states under strain, in the DFT code, 3 runs (160 atoms): 161 to 230 s each on one H100.", "DD-r²SCAN relaxation and search for lower states of the perfect supercell, in the DFT code (160 atoms): 33 s on one H200.", "DD-r²SCAN relaxation and search for lower states, in the DFT code, 3 runs (160 atoms): 37 to 60 s each on one H100.", "r²SCAN relaxation and search for lower states of the perfect supercell, in the DFT code (160 atoms): 104 s on 8 vCPUs (AMD EPYC).", "r²SCAN relaxation and search for lower states, in the DFT code, 3 runs (160 atoms): 126 to 607 s each on 8 vCPUs (AMD EPYC 9755, Intel Xeon 6975P-C).", "HSEsol relaxation and search for lower states of the perfect supercell, in the DFT code (160 atoms): 41 s on one H200.", "HSEsol relaxation and search for lower states, in the DFT code, 3 runs (160 atoms): 37 to 48 s each on one H100."]}